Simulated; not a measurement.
{"subject": "Diffusion of the Al vacancy along the Σ3 (112)[1-10] symmetric tilt boundary of RhAl (CsCl type)", "series": ["Vacancies, alone or with a guest, diffusing along the Σ3 (112)[1-10] symmetric tilt boundary of RhAl (CsCl type), in which the moving element changes", "Diffusion of the Al vacancy along grain boundaries of RhAl (CsCl type), in which the boundary changes"], "method": "Plane-wave PAW r²SCAN, at a cutoff of 450 eV, with no spin–orbit coupling, zero-point energy, tunnelling or entropy. The periodic cell has 192 sites and one defect, 9.9 Å from its images. Its size is fixed, as are the atoms at its second boundary, 14.8 Å away. The perfect crystal's cell has 128 sites, and meshes that are about as dense. A learned potential proposed the defect's forms and the hops between them, some of several atoms at once, within about 4.5 Å of the boundary. An optimiser of ours then relaxed on r²SCAN's forces the forms that might be lowest, and the forms and saddles of the lowest routes, aiming at 0.03 eV/Å, on 4 k-points and with a Gaussian smearing of 0.25 eV. Those runs had no spin. Each relaxed hop was traced from end to end, in steps that move no atom by more than about 1 Å, so a short one may have no points but its ends and its top. No frequencies were calculated. Each energy is a single point on 22 k-points, with a search for lower electronic states, extrapolated from a smearing of 0.15 eV. There the program solves a few k-points and interpolates to the rest, and the search's trials take a coarser mesh. The other methods are such single points on r²SCAN's deciding structures, on 22 k-points, scaled to their own volume of RhAl: PBEsol (360 eV, lengths × 0.9977) and RPBE (360 eV, lengths × 1.0142). Lengths, charges and moments are r²SCAN's. A route is a chain of hops that carries the defect on without end, at least partly along the named direction, and its migration barrier is its highest point over that defect's lowest form. Either element could hop into the vacancy, making antisites near it (up to three in the search's starts), so the defect is any such group that lacks one Al atom, and it travels whole. Routes that need a second vacancy are left out. The clean boundary has the crystal's composition, and a strongly bound defect may mean that a real one doesn't. Each migration barrier counts from the lowest state in its own cell, so where the boundary binds the mover it can have a higher one than the crystal and still carry more.", "known_errors": "In random cases without a gap, a second search, twice as hard and on another potential, changed the easiest direction's value by 0.03 eV on average (2% of the mean value), and by over 0.1 eV in 4 of 32, and the other direction's by 0.02 eV on average (1% of the mean value), and by over 0.1 eV in 3 of 32. In tests, mostly of metals' grain boundaries, a new search in a cell of about twice the area changed the easiest direction's value by 0.15 eV on average (8% of the mean value), and by over 0.1 eV in 7 of 12, and the other direction's by 0.13 eV on average (6% of the mean value), and by over 0.1 eV in 3 of 11. One ordered boundary or interface at 0 K isn't a real one, which is more disordered and has many routes. ", "lab_check": "Too few measurements could be compared to pass or fail our migration barriers in conducting compounds. The mean error of r²SCAN was 1.56 eV for 3 loosely measured activation energies of guests in films of TiN (205% of their size, with all of ours too high). Such measurements disagree widely, and a film may have open gaps between its grains.", "clean_boundary": {"method": "r²SCAN", "crystal": "CsCl type", "sigma": 3, "disorientation_deg": 60.0, "energy_J_m2": 0.646, "excess_volume_A": 0.18, "work_of_separation_J_m2": 3.93, "roomiest_hole_radius_A": 1.9, "roomiest_hole_radius_in_the_bulk_A": 1.67, "repeat_in_coincidence_cells": 1, "found_by": "A search of 1,212 trials on interatomic potentials, ranked by the learned PET-MAD, varied the grains' slide, the boundary's number of atoms and its repeat, at the crystal's composition. r²SCAN relaxed the lowest candidates, and this is the lowest of those that ended soundly, or the simplest that ties with it."}, "in_the_perfect_crystal": [{"defect": "the Al vacancy", "searched": {"PET-MAD": {"starts": 131, "forms": 91, "paths": 24}, "r²SCAN": {"forms": 8, "paths": 1}}, "forms": [{"form": "A", "emptiest_Al_site_before_it_was_emptied": {"neighbours_A": {"Rh": [2.58, 2.58, 2.58, 2.58, 2.58, 2.58, 2.58, 2.58], "Al": [2.98, 2.98, 2.98, 2.98, 2.98, 2.98]}, "next_atom_beyond_those_A": 4.21, "Voronoi_volume_A3": 13.2}, "nearest_atom_to_that_site_now_A": 2.59, "over_the_lowest_form_eV": {"r²SCAN": 0.0}}, {"form": "B", "antisites": ["Rh on Al, 2.6 Å from the empty site"], "element_of_the_empty_site": "Rh", "emptiest_Rh_site_before_it_was_emptied": {"neighbours_A": {"Al": [2.58, 2.58, 2.58, 2.58, 2.58, 2.58, 2.58, 2.58], "Rh": [2.98, 2.98, 2.98, 2.98, 2.98, 2.98]}, "next_atom_beyond_those_A": 4.21, "Voronoi_volume_A3": 13.2}, "nearest_atom_to_that_site_now_A": 2.2, "over_the_lowest_form_eV": {"r²SCAN": 2.17}}, {"form": "C", "antisites": ["Rh on Al, 4.9 Å from the empty site"], "element_of_the_empty_site": "Rh", "emptiest_Rh_site_before_it_was_emptied": {"neighbours_A": {"Al": [2.58, 2.58, 2.58, 2.58, 2.58, 2.58, 2.58, 2.58], "Rh": [2.98, 2.98, 2.98, 2.98, 2.98, 2.98]}, "next_atom_beyond_those_A": 4.21, "Voronoi_volume_A3": 13.2}, "nearest_atom_to_that_site_now_A": 2.47, "over_the_lowest_form_eV": {"r²SCAN": 2.79}}, {"form": "D", "antisites": ["Al on Rh, 4.9 Å from the empty site", "Rh on Al, 5.2 Å from the empty site"], "element_of_the_empty_site": "Al", "emptiest_Al_site_before_it_was_emptied": {"neighbours_A": {"Rh": [2.58, 2.58, 2.58, 2.58, 2.58, 2.58, 2.58, 2.58], "Al": [2.98, 2.98, 2.98, 2.98, 2.98, 2.98]}, "next_atom_beyond_those_A": 4.21, "Voronoi_volume_A3": 13.2}, "nearest_atom_to_that_site_now_A": 2.41, "over_the_lowest_form_eV": {"r²SCAN": 4.6}}, {"form": "E", "antisites": ["Al on Rh, 4.9 Å from the empty site", "Rh on Al, 4.2 Å from the empty site"], "element_of_the_empty_site": "Al", "emptiest_Al_site_before_it_was_emptied": {"neighbours_A": {"Rh": [2.58, 2.58, 2.58, 2.58, 2.58, 2.58, 2.58, 2.58], "Al": [2.98, 2.98, 2.98, 2.98, 2.98, 2.98]}, "next_atom_beyond_those_A": 4.21, "Voronoi_volume_A3": 13.2}, "nearest_atom_to_that_site_now_A": 2.5, "over_the_lowest_form_eV": {"r²SCAN": 4.65}}, {"form": "F", "antisites": ["Al on Rh, 3.0 Å from the empty site", "Rh on Al, 2.6 Å from the empty site", "Rh on Al, 2.6 Å from the empty site"], "element_of_the_empty_site": "Rh", "emptiest_Rh_site_before_it_was_emptied": {"neighbours_A": {"Al": [2.58, 2.58, 2.58, 2.58, 2.58, 2.58, 2.58, 2.58], "Rh": [2.98, 2.98, 2.98, 2.98, 2.98, 2.98]}, "next_atom_beyond_those_A": 4.21, "Voronoi_volume_A3": 13.2}, "nearest_atom_to_that_site_now_A": 2.02, "over_the_lowest_form_eV": {"r²SCAN": 4.73}}, {"form": "G", "antisites": ["Al on Rh, 4.9 Å from the empty site", "Rh on Al, 3.0 Å from the empty site"], "element_of_the_empty_site": "Al", "emptiest_Al_site_before_it_was_emptied": {"neighbours_A": {"Rh": [2.58, 2.58, 2.58, 2.58, 2.58, 2.58, 2.58, 2.58], "Al": [2.98, 2.98, 2.98, 2.98, 2.98, 2.98]}, "next_atom_beyond_those_A": 4.21, "Voronoi_volume_A3": 13.2}, "nearest_atom_to_that_site_now_A": 2.53, "over_the_lowest_form_eV": {"r²SCAN": 4.9}}, {"form": "H", "antisites": ["Al on Rh, 3.0 Å from the empty site", "Rh on Al, 2.6 Å from the empty site", "Rh on Al, 4.9 Å from the empty site"], "element_of_the_empty_site": "Rh", "emptiest_Rh_site_before_it_was_emptied": {"neighbours_A": {"Al": [2.58, 2.58, 2.58, 2.58, 2.58, 2.58, 2.58, 2.58], "Rh": [2.98, 2.98, 2.98, 2.98, 2.98, 2.98]}, "next_atom_beyond_those_A": 4.21, "Voronoi_volume_A3": 13.2}, "nearest_atom_to_that_site_now_A": 2.14, "over_the_lowest_form_eV": {"r²SCAN": 5.53}}], "main_hops": [{"hop": 1, "between_forms": ["A", "A"], "atoms_that_move_A": [["Al", 2.86]], "Al_at_the_top": {"neighbours_A": {"Rh": [2.28, 2.28, 2.28, 2.28]}, "next_atom_beyond_those_A": 3.3, "Voronoi_volume_A3": 16.9, "Bader_charge_e": 2.05}, "top_over_its_two_ends_eV": {"r²SCAN": [2.22, 2.22]}, "top_over_the_lowest_form_eV": {"r²SCAN": 2.22}}], "lowest_route_in_any_direction": {"hops_in_a_repeat": 1, "repeat_A": 2.98, "highest_hop": 1, "migration_barrier_eV": {"r²SCAN": 2.22, "PBEsol": 2.15, "RPBE": 1.95}}}], "at_the_boundary": [{"defect": "the Al vacancy", "searched": {"PET-MAD": {"starts": 788, "forms": 254, "paths": 209}, "r²SCAN": {"forms": 8, "paths": 3, "further_tops_looked_at": 1}}, "forms": [{"form": "A", "emptiest_Al_site_before_it_was_emptied": {"height_A": 1.34, "neighbours_A": {"Rh": [2.56, 2.56, 2.56, 2.57, 2.6, 2.64, 2.64], "Al": [2.68, 2.93, 2.93, 2.96, 3.03, 3.03]}, "next_atom_beyond_those_A": 3.73, "Voronoi_volume_A3": 13.7}, "nearest_atom_to_that_site_now_A": 2.32, "over_the_lowest_form_eV": {"r²SCAN": 0.0}}, {"form": "B", "emptiest_Al_site_before_it_was_emptied": {"height_A": 3.73, "neighbours_A": {"Rh": [2.5, 2.57, 2.59, 2.59, 2.59, 2.59, 2.59, 2.59], "Al": [2.96, 2.97, 2.97, 2.99, 2.99, 3.0]}, "next_atom_beyond_those_A": 4.16, "Voronoi_volume_A3": 13.2}, "nearest_atom_to_that_site_now_A": 2.5, "over_the_lowest_form_eV": {"r²SCAN": 0.31}}, {"form": "C", "emptiest_Al_site_before_it_was_emptied": {"height_A": 2.48, "neighbours_A": {"Rh": [2.53, 2.53, 2.57, 2.59, 2.62, 2.62, 2.62, 2.62], "Al": [2.93, 2.93, 2.99, 2.99, 3.01, 3.03]}, "next_atom_beyond_those_A": 4.21, "Voronoi_volume_A3": 13.3}, "nearest_atom_to_that_site_now_A": 2.52, "over_the_lowest_form_eV": {"r²SCAN": 0.34}}, {"form": "D", "emptiest_Al_site_before_it_was_emptied": {"height_A": 0.0, "neighbours_A": {"Rh": [2.57, 2.59, 2.65, 2.65, 2.66, 2.66, 2.66, 2.66], "Al": [3.03, 3.03, 3.03, 3.03, 3.03, 3.03]}, "next_atom_beyond_those_A": 4.21, "Voronoi_volume_A3": 14.2}, "nearest_atom_to_that_site_now_A": 2.6, "over_the_lowest_form_eV": {"r²SCAN": 0.65}}, {"form": "E", "antisites": ["Rh on Al, 2.6 Å from the empty site"], "element_of_the_empty_site": "Rh", "emptiest_Rh_site_before_it_was_emptied": {"height_A": 1.37, "neighbours_A": {"Al": [2.5, 2.53, 2.53, 2.56, 2.6, 2.66, 2.66], "Rh": [2.75, 2.95, 2.95, 2.97, 3.03, 3.03]}, "next_atom_beyond_those_A": 3.73, "Voronoi_volume_A3": 13.7}, "nearest_atom_to_that_site_now_A": 2.09, "over_the_lowest_form_eV": {"r²SCAN": 0.76}}, {"form": "F", "antisites": ["Rh on Al, 3.7 Å from the empty site"], "element_of_the_empty_site": "Rh", "emptiest_Rh_site_before_it_was_emptied": {"height_A": 1.37, "neighbours_A": {"Al": [2.5, 2.53, 2.53, 2.56, 2.6, 2.66, 2.66], "Rh": [2.75, 2.95, 2.95, 2.97, 3.03, 3.03]}, "next_atom_beyond_those_A": 3.73, "Voronoi_volume_A3": 13.7}, "nearest_atom_to_that_site_now_A": 2.34, "over_the_lowest_form_eV": {"r²SCAN": 1.26}}, {"form": "G", "antisites": ["Rh on Al, 2.6 Å from the empty site"], "element_of_the_empty_site": "Rh", "emptiest_Rh_site_before_it_was_emptied": {"height_A": 1.37, "neighbours_A": {"Al": [2.5, 2.53, 2.53, 2.56, 2.6, 2.66, 2.66], "Rh": [2.75, 2.95, 2.95, 2.97, 3.03, 3.03]}, "next_atom_beyond_those_A": 3.73, "Voronoi_volume_A3": 13.7}, "nearest_atom_to_that_site_now_A": 2.31, "over_the_lowest_form_eV": {"r²SCAN": 1.31}}, {"form": "H", "emptiest_Al_site_before_it_was_emptied": {"height_A": 1.34, "neighbours_A": {"Rh": [2.56, 2.56, 2.56, 2.57, 2.6, 2.64, 2.64], "Al": [2.68, 2.93, 2.93, 2.96, 3.03, 3.03]}, "next_atom_beyond_those_A": 3.73, "Voronoi_volume_A3": 13.7}, "nearest_atom_to_that_site_now_A": 1.66, "host_atoms_well_off_their_sites": 1, "over_the_lowest_form_eV": {"r²SCAN": 1.36}}], "main_hops": [{"hop": 1, "between_forms": ["A", "C"], "atoms_that_move_A": [["Al", 2.79]], "Al_at_the_top": {"height_A": 1.77, "neighbours_A": {"Rh": [2.3, 2.32, 2.33, 2.35]}, "next_atom_beyond_those_A": 3.2, "Voronoi_volume_A3": 17.3, "Bader_charge_e": 1.99}, "top_over_its_two_ends_eV": {"r²SCAN": [1.83, 1.48]}, "top_over_the_lowest_form_eV": {"r²SCAN": 1.83}}, {"hop": 2, "between_forms": ["D", "A"], "atoms_that_move_A": [["Al", 2.96]], "Al_at_the_top": {"height_A": 0.63, "neighbours_A": {"Rh": [2.32, 2.39, 2.4, 2.62], "Al": [2.48]}, "next_atom_beyond_those_A": 3.07, "Voronoi_volume_A3": 17.4, "Bader_charge_e": 1.86}, "top_over_its_two_ends_eV": {"r²SCAN": [1.27, 1.91]}, "top_over_the_lowest_form_eV": {"r²SCAN": 1.91}}, {"hop": 3, "between_forms": ["D", "C"], "atoms_that_move_A": [["Al", 2.92]], "Al_at_the_top": {"height_A": 1.27, "neighbours_A": {"Rh": [2.31, 2.31, 2.31, 2.35]}, "next_atom_beyond_those_A": 3.16, "Voronoi_volume_A3": 17.6, "Bader_charge_e": 2.0}, "top_over_its_two_ends_eV": {"r²SCAN": [1.7, 2.0]}, "top_over_the_lowest_form_eV": {"r²SCAN": 2.35}}], "lowest_route_along_[1-10]": {"hops_in_a_repeat": 2, "repeat_A": {"[1-10]": 4.21, "[11-1]": 0.0}, "highest_hop": 1, "migration_barrier_eV": {"r²SCAN": 1.83, "PBEsol": 1.78, "RPBE": 1.58}}, "lowest_route_along_[11-1]": {"hops_in_a_repeat": 3, "repeat_A": {"[1-10]": 4.21, "[11-1]": 5.16}, "highest_hop": 3, "migration_barrier_eV": {"r²SCAN": 2.35, "PBEsol": 2.34, "RPBE": 2.06}}}], "result": {"in the perfect crystal": {"migration_barrier_eV": {"r²SCAN": 2.22, "PBEsol": 2.15, "RPBE": 1.95}}, "along [1-10]": {"migration_barrier_eV": {"r²SCAN": 1.83, "PBEsol": 1.78, "RPBE": 1.58}}, "along [11-1]": {"migration_barrier_eV": {"r²SCAN": 2.35, "PBEsol": 2.34, "RPBE": 2.06}}, "segregation_energy_eV_negative_if_bound": {"r²SCAN": 0.2, "PBEsol": 0.17, "RPBE": 0.2}, "easiest_top_over_the_lowest_state_in_the_perfect_crystal_eV": {"r²SCAN": 2.03, "PBEsol": 1.94, "RPBE": 1.79}, "easiest_direction_less_the_perfect_crystal_eV": {"r²SCAN": -0.39, "PBEsol": -0.38, "RPBE": -0.37}, "agreement": "The methods agree on the sign. In r²SCAN, PBEsol and RPBE the migration barrier is lower along the boundary. They span 0.02 eV, or 5% of the largest.", "with_the_segregation_energy_counted": {"about": "That difference plus the segregation energy is the change in the activation energy of the flux that this defect carries, while it's dilute and in equilibrium with the perfect crystal. A strongly bound one soon fills its sites, and then gains less. Another defect may carry more.", "easiest_direction_less_the_perfect_crystal_eV": {"r²SCAN": -0.19, "PBEsol": -0.21, "RPBE": -0.16}, "agreement": "The methods agree on the sign. In r²SCAN, PBEsol and RPBE that flux has a lower activation energy along the boundary. They span 0.05 eV, or 24% of the largest."}, "log10_rates": {"about": "The common logarithm of (kT/h) exp(−E/kT), per second, with that migration barrier as E. The prefactor is assumed, and entropies and correlation are left out, so it may be off by a few powers of ten. It's for a defect that is already there.", "at_100_C": {"easiest direction": {"r²SCAN": -11.8, "PBEsol": -11.2, "RPBE": -8.4, "spread": 3.4}, "perfect crystal": {"r²SCAN": -17.1, "PBEsol": -16.1, "RPBE": -13.4, "spread": 3.7}}, "at_400_C": {"easiest direction": {"r²SCAN": -0.6, "PBEsol": -0.2, "RPBE": 1.3, "spread": 1.9}, "perfect crystal": {"r²SCAN": -3.5, "PBEsol": -2.9, "RPBE": -1.5, "spread": 2.0}}}}, "structures": {"of": "the Al vacancy, at the boundary, relaxed in r²SCAN", "cell_A": [[8.4246, 5.159, 0.0], [-8.4246, 5.159, 0.0], [0.0, 0.0, 29.5467]], "boundary_at_z_A": 14.77, "symbols": "Rh Rh Rh Rh Rh Rh Rh Rh Rh Rh Rh Rh Al Al Al Al Al Al Al Al Al Al Al Al Rh Rh Rh Rh Rh Rh Rh Rh Rh Rh Rh Rh Rh Rh Rh Rh Rh Rh Rh Rh Rh Rh Rh Rh Rh Rh Rh Rh Rh Rh Rh Rh Rh Rh Rh Rh Rh Rh Rh Rh Rh Rh Rh Rh Rh Rh Rh Rh Rh Rh Rh Rh Rh Rh Rh Rh Rh Rh Rh Rh Rh Rh Rh Rh Rh Rh Rh Rh Rh Rh Rh Rh Rh Rh Rh Rh Rh Rh Rh Rh Rh Rh Rh Rh Al Al Al Al Al Al Al Al Al Al Al Al Al Al Al Al Al Al Al Al Al Al Al Al Al Al Al Al Al Al Al Al Al Al Al Al Al Al Al Al Al Al Al Al Al Al Al Al Al Al Al Al Al Al Al Al Al Al Al Al Al Al Al Al Al Al Al Al Al Al Al Al Al Al Al Al Al Al Al Al Al Al Al", "lowest_form_A": [[-2.11, 7.79, 0.0], [-4.21, 9.49, 1.37], [-4.21, 9.49, 28.17], [2.11, 2.63, 0.0], [0.0, 4.33, 1.37], [0.0, 4.33, 28.17], [2.11, 7.79, 0.0], [0.0, 9.49, 1.37], [0.0, 9.49, 28.17], [6.32, 7.79, 0.0], [4.21, 9.49, 1.37], [4.21, 9.49, 28.17], [-2.11, 5.2, 0.0], [-4.21, 6.93, 1.34], [-4.21, 6.93, 28.21], [2.11, 0.04, 0.0], [0.0, 1.77, 1.34], [0.0, 1.77, 28.21], [2.11, 5.2, 0.0], [0.0, 6.93, 1.34], [0.0, 6.93, 28.21], [6.32, 5.2, 0.0], [4.21, 6.93, 1.34], [4.21, 6.93, 28.21], [-2.1, 6.06, 2.52], [-4.21, 7.75, 3.78], [-2.1, 9.47, 4.96], [-4.21, 6.03, 6.19], [-2.1, 7.74, 7.4], [-4.21, 9.47, 8.61], [-2.09, 6.01, 9.84], [-4.2, 7.73, 11.02], [-2.1, 9.45, 12.27], [-4.2, 6.02, 13.42], [-1.99, 7.67, 14.8], [-4.2, 6.0, 16.13], [-2.12, 9.42, 17.25], [-4.2, 7.73, 18.5], [-2.1, 6.0, 19.71], [-4.21, 9.46, 20.93], [-2.1, 7.74, 22.14], [-4.21, 6.02, 23.36], [-2.1, 9.47, 24.58], [-4.21, 7.75, 25.76], [-2.1, 6.05, 27.03], [2.11, 0.9, 2.52], [0.0, 2.59, 3.78], [2.11, 4.31, 4.96], [0.0, 0.86, 6.18], [2.11, 2.58, 7.4], [0.01, 4.3, 8.61], [2.1, 0.85, 9.84], [0.0, 2.57, 11.01], [2.11, 4.29, 12.27], [0.01, 0.86, 13.41], [2.01, 2.51, 14.8], [-0.0, 0.83, 16.14], [2.13, 4.26, 17.25], [0.01, 2.56, 18.54], [2.11, 0.85, 19.71], [0.01, 4.3, 20.94], [2.11, 2.58, 22.14], [0.0, 0.86, 23.36], [2.11, 4.31, 24.58], [0.0, 2.59, 25.76], [2.11, 0.89, 27.03], [2.11, 6.06, 2.51], [0.0, 7.75, 3.78], [2.11, 9.47, 4.96], [0.0, 6.02, 6.18], [2.11, 7.75, 7.39], [-0.0, 9.46, 8.61], [2.12, 6.02, 9.82], [0.01, 7.72, 11.01], [2.11, 9.44, 12.26], [0.0, 6.01, 13.4], [2.11, 7.7, 14.78], [0.02, 5.99, 16.14], [2.11, 9.43, 17.28], [0.01, 7.72, 18.54], [2.12, 6.0, 19.71], [0.0, 9.45, 20.94], [2.11, 7.74, 22.15], [0.0, 6.02, 23.36], [2.11, 9.47, 24.58], [0.0, 7.75, 25.76], [2.11, 6.05, 27.03], [6.32, 6.06, 2.51], [4.21, 7.75, 3.78], [6.32, 9.47, 4.96], [4.22, 6.02, 6.18], [6.32, 7.75, 7.39], [4.22, 9.47, 8.61], [6.32, 6.02, 9.82], [4.22, 7.74, 11.0], [6.33, 9.44, 12.26], [4.22, 6.04, 13.41], [6.33, 7.7, 14.78], [4.22, 5.97, 16.12], [6.32, 9.43, 17.28], [4.22, 7.72, 18.53], [6.32, 6.0, 19.71], [4.22, 9.46, 20.94], [6.32, 7.74, 22.15], [4.22, 6.02, 23.36], [6.32, 9.47, 24.58], [4.21, 7.75, 25.76], [6.32, 6.05, 27.03], [-2.1, 8.62, 2.49], [-4.21, 5.18, 3.74], [-2.1, 6.89, 4.96], [-4.21, 8.61, 6.19], [-2.1, 5.17, 7.41], [-4.21, 6.89, 8.65], [-2.11, 8.6, 9.86], [-4.2, 10.28, 11.1], [-2.13, 6.91, 12.32], [-2.1, 10.26, 14.74], [-4.2, 8.55, 15.76], [-2.1, 6.86, 17.24], [-4.21, 10.28, 18.47], [-2.11, 8.59, 19.69], [-4.21, 6.88, 20.91], [-2.1, 5.16, 22.14], [-4.21, 8.6, 23.36], [-2.1, 6.88, 24.59], [-4.21, 5.18, 25.81], [-2.1, 8.62, 27.06], [2.11, 3.46, 2.49], [0.0, 0.02, 3.73], [2.11, 1.73, 4.96], [0.01, 3.45, 6.19], [2.11, 0.01, 7.41], [0.0, 1.72, 8.61], [2.12, 3.44, 9.86], [0.03, 5.14, 11.07], [2.15, 1.75, 12.33], [0.01, 3.42, 13.43], [2.11, 5.1, 14.74], [0.0, 3.4, 16.11], [2.12, 1.7, 17.24], [0.02, 5.13, 18.48], [2.12, 3.43, 19.69], [0.0, 1.71, 20.94], [2.11, -0.0, 22.14], [0.0, 3.44, 23.36], [2.11, 1.72, 24.59], [0.0, 0.02, 25.82], [2.11, 3.46, 27.06], [2.11, 8.62, 2.49], [0.0, 5.18, 3.73], [2.11, 6.89, 4.95], [0.0, 8.61, 6.19], [2.11, 5.16, 7.4], [0.01, 6.87, 8.61], [2.11, 8.6, 9.84], [-0.02, 10.3, 11.07], [2.12, 6.87, 12.3], [0.0, 8.58, 13.43], [2.12, 10.28, 14.76], [0.02, 8.56, 16.11], [2.12, 6.85, 17.24], [-0.01, 10.29, 18.48], [2.11, 8.59, 19.7], [0.01, 6.87, 20.94], [2.11, 5.16, 22.15], [0.0, 8.6, 23.36], [2.11, 6.88, 24.59], [0.0, 5.17, 25.81], [2.11, 8.62, 27.06], [6.32, 8.62, 2.49], [4.21, 5.18, 3.73], [6.32, 6.89, 4.95], [4.22, 8.61, 6.19], [6.32, 5.16, 7.4], [4.22, 6.88, 8.61], [6.33, 8.6, 9.84], [4.22, 10.32, 11.07], [6.32, 6.87, 12.3], [4.22, 8.58, 13.43], [6.32, 10.28, 14.76], [4.22, 8.54, 16.1], [6.32, 6.85, 17.24], [4.22, 10.3, 18.49], [6.32, 8.59, 19.7], [4.22, 6.87, 20.93], [6.32, 5.16, 22.15], [4.22, 8.6, 23.36], [6.32, 6.88, 24.59], [4.21, 5.17, 25.81], [6.32, 8.62, 27.06]], "top_of_the_easiest_route_A": [[-2.11, 7.79, 0.0], [-4.21, 9.49, 1.37], [-4.21, 9.49, 28.17], [2.11, 2.63, 0.0], [0.0, 4.33, 1.37], [0.0, 4.33, 28.17], [2.11, 7.79, 0.0], [0.0, 9.49, 1.37], [0.0, 9.49, 28.17], [6.32, 7.79, 0.0], [4.21, 9.49, 1.37], [4.21, 9.49, 28.17], [-2.11, 5.2, 0.0], [-4.21, 6.93, 1.34], [-4.21, 6.93, 28.21], [2.11, 0.04, 0.0], [0.0, 1.77, 1.34], [0.0, 1.77, 28.21], [2.11, 5.2, 0.0], [0.0, 6.93, 1.34], [0.0, 6.93, 28.21], [6.32, 5.2, 0.0], [4.21, 6.93, 1.34], [4.21, 6.93, 28.21], [-2.11, 6.05, 2.51], [-4.21, 7.75, 3.78], [-2.11, 9.47, 4.95], [-4.21, 6.01, 6.17], [-2.11, 7.74, 7.38], [-4.21, 9.46, 8.58], [-2.11, 6.0, 9.81], [-4.26, 7.72, 10.92], [-2.04, 9.55, 12.21], [-4.33, 5.75, 13.5], [-1.91, 7.69, 14.96], [-4.18, 6.02, 16.18], [-2.1, 9.44, 17.29], [-4.19, 7.74, 18.54], [-2.09, 6.01, 19.74], [-4.2, 9.47, 20.95], [-2.1, 7.74, 22.16], [-4.2, 6.02, 23.37], [-2.1, 9.47, 24.59], [-4.21, 7.75, 25.77], [-2.1, 6.06, 27.04], [2.11, 0.9, 2.51], [-0.0, 2.59, 3.78], [2.1, 4.31, 4.95], [-0.0, 0.86, 6.17], [2.11, 2.57, 7.38], [0.0, 4.29, 8.6], [2.1, 0.84, 9.81], [0.0, 2.56, 11.0], [2.1, 4.28, 12.25], [0.02, 0.86, 13.4], [2.03, 2.51, 14.8], [0.01, 0.85, 16.16], [2.15, 4.27, 17.27], [0.02, 2.57, 18.55], [2.12, 0.86, 19.73], [0.02, 4.3, 20.95], [2.12, 2.58, 22.16], [0.01, 0.86, 23.37], [2.11, 4.31, 24.59], [0.0, 2.59, 25.77], [2.11, 0.9, 27.04], [2.1, 6.05, 2.51], [-0.0, 7.75, 3.77], [2.1, 9.47, 4.95], [-0.0, 6.02, 6.18], [2.1, 7.73, 7.38], [-0.01, 9.46, 8.58], [2.11, 6.0, 9.8], [0.0, 7.72, 10.99], [2.08, 9.4, 12.25], [-0.01, 6.0, 13.43], [2.12, 7.69, 14.78], [0.04, 6.0, 16.17], [2.14, 9.44, 17.3], [0.02, 7.73, 18.56], [2.13, 6.01, 19.73], [0.01, 9.47, 20.95], [2.12, 7.74, 22.16], [0.01, 6.02, 23.37], [2.11, 9.47, 24.59], [0.0, 7.75, 25.77], [2.11, 6.06, 27.04], [6.32, 6.06, 2.51], [4.21, 7.75, 3.77], [6.32, 9.47, 4.96], [4.21, 6.02, 6.17], [6.32, 7.74, 7.38], [4.2, 9.44, 8.6], [6.32, 6.02, 9.79], [4.2, 7.7, 10.98], [6.31, 9.42, 12.28], [4.22, 5.98, 13.41], [6.35, 7.68, 14.78], [4.23, 5.99, 16.12], [6.34, 9.43, 17.29], [4.23, 7.73, 18.54], [6.33, 6.02, 19.73], [4.23, 9.46, 20.95], [6.33, 7.74, 22.16], [4.22, 6.02, 23.37], [6.33, 9.47, 24.59], [4.22, 7.75, 25.77], [6.32, 6.06, 27.04], [-2.11, 8.62, 2.48], [-4.21, 5.18, 3.73], [-2.11, 6.88, 4.95], [-4.21, 8.6, 6.18], [-2.11, 5.16, 7.42], [-4.2, 6.85, 8.59], [-2.1, 8.56, 9.86], [-4.22, 10.27, 11.07], [-3.16, 7.66, 13.0], [-2.08, 10.28, 14.75], [-4.2, 8.57, 15.89], [-2.09, 6.86, 17.31], [-4.2, 10.3, 18.48], [-2.09, 8.6, 19.72], [-4.2, 6.88, 20.93], [-2.09, 5.16, 22.16], [-4.2, 8.61, 23.37], [-2.1, 6.89, 24.6], [-4.21, 5.18, 25.82], [-2.1, 8.62, 27.06], [2.11, 3.46, 2.48], [-0.0, 0.02, 3.73], [2.1, 1.72, 4.95], [-0.0, 3.45, 6.18], [2.1, -0.01, 7.39], [-0.0, 1.71, 8.6], [2.08, 3.44, 9.83], [-0.02, 5.16, 11.08], [2.15, 1.73, 12.32], [0.01, 3.42, 13.42], [2.08, 5.1, 14.72], [0.02, 3.42, 16.11], [2.13, 1.72, 17.25], [0.03, 5.14, 18.5], [2.13, 3.44, 19.71], [0.01, 1.72, 20.95], [2.12, 0.01, 22.16], [0.01, 3.45, 23.37], [2.11, 1.73, 24.6], [0.0, 0.02, 25.82], [2.11, 3.46, 27.06], [2.11, 8.62, 2.48], [-0.0, 5.18, 3.73], [2.1, 6.88, 4.95], [-0.0, 8.6, 6.18], [2.1, 5.15, 7.39], [-0.01, 6.86, 8.61], [2.08, 8.57, 9.84], [0.03, 10.3, 11.03], [2.09, 6.84, 12.29], [-0.02, 8.53, 13.41], [2.04, 10.26, 14.8], [0.07, 8.59, 16.14], [2.14, 6.86, 17.25], [0.01, 10.31, 18.5], [2.12, 8.6, 19.72], [0.02, 6.88, 20.95], [2.12, 5.16, 22.16], [0.01, 8.61, 23.37], [2.11, 6.89, 24.6], [0.01, 5.18, 25.82], [2.11, 8.62, 27.06], [6.32, 8.62, 2.48], [4.21, 5.18, 3.73], [6.32, 6.89, 4.95], [4.21, 8.6, 6.18], [6.32, 5.16, 7.39], [4.21, 6.86, 8.59], [6.32, 8.6, 9.84], [4.24, 10.3, 11.06], [6.32, 6.91, 12.29], [4.22, 8.43, 13.41], [6.34, 10.29, 14.75], [4.23, 8.58, 16.08], [6.32, 6.86, 17.25], [4.24, 10.32, 18.51], [6.34, 8.6, 19.72], [4.23, 6.88, 20.94], [6.33, 5.16, 22.16], [4.22, 8.61, 23.37], [6.33, 6.89, 24.6], [4.22, 5.18, 25.82], [6.32, 8.62, 27.07]]}, "run_times": ["search for forms and paths on the learned potential PET-MAD (191 atoms): 6,720 s on 16 vCPUs (AMD EPYC).", "r²SCAN relaxations of forms, paths and saddles in the DFT code, 14 runs (127 to 191 atoms): 260 to 1,405 s each on 8 vCPUs (AMD EPYC, Intel Xeon).", "search for forms and paths on the learned potential PET-MAD, 5 runs (127 to 191 atoms): 5 to 1,751 s each on 8 vCPUs (AMD EPYC).", "r²SCAN single point, with a search for lower electronic states, in the DFT code, 18 runs (127 to 191 atoms): 28 to 56 s each on one H200.", "r²SCAN single point, with a search for lower electronic states, in the DFT code, 3 runs (128 to 192 atoms): 207 to 926 s each on 16 vCPUs (AMD EPYC).", "PBEsol stresses of the perfect crystal, for its lattice, in the DFT code (2 atoms): 10 s on 16 vCPUs (AMD EPYC).", "PBEsol single point, with a search for lower electronic states, in the DFT code, 5 runs (127 to 191 atoms): 20 to 26 s each on one H200.", "RPBE stresses of the perfect crystal, for its lattice, in the DFT code (2 atoms): 8 s on 16 vCPUs (AMD EPYC).", "RPBE single point, with a search for lower electronic states, in the DFT code, 4 runs (127 to 191 atoms): 21 to 25 s each on one H200.", "PBEsol single point, with a search for lower electronic states, in the DFT code, 2 runs (128 to 192 atoms): 87 to 437 s each on 16 vCPUs (AMD EPYC).", "RPBE single point, with a search for lower electronic states, in the DFT code, 2 runs (128 to 192 atoms): 80 to 378 s each on 16 vCPUs (AMD EPYC).", "r²SCAN single point, with a search for lower electronic states, in the DFT code (127 atoms): 31 s on one H100.", "RPBE single point, with a search for lower electronic states, in the DFT code (127 atoms): 18 s on one H100."]}